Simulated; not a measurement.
{"series": "Adsorption of CCTBA on layered materials", "what_changes": "the material", "about": "These values are gathered from the members' own records, and the series may have further members that aren't given here. A pair of members is compared in the methods that have both. The methods disagree on it if two put it in opposite orders, each by more than any stated margin, and it's otherwise too close to tell if one is within that margin. Signs are counted likewise. A percentage is null where the mean size is within the margin. Agreement between methods doesn't show that they're right.", "quantities": [{"quantity": "adsorption energy, in eV", "methods_and_checks": ["Plane-wave PAW DFT, with one adsorbate in a periodic slab's cell. A learned potential proposed the poses, r²SCAN+rVV10 relaxed the best, and the other functionals took its lowest structure, which they relaxed again on metals and left as it was elsewhere, so another form may be lower in them. Each value is for the lowest structure found in which the adsorbate stays whole, counted from the clean slab and the free adsorbate, and is negative for binding. A member that reacted in every start, or in effect in its lowest structure, is missing. Reactions weren't searched for and no barrier was calculated, so a member with no remark on a lower product may be only metastable too. Members can also differ in their cell, as each one's coverage shows, and unlike surfaces in their slab's thickness and in how fully they're ended."], "members": [{"member": "a free sheet of graphene", "note": "0.8 per nm²; no bond to the surface; its class is unchecked against measurements", "r²SCAN+rVV10": -0.75, "rev-vdW-DF2": -0.72, "RPBE-D3": -0.73}, {"member": "a free monolayer of h-BN", "note": "0.7 per nm²; no bond to the surface; its class is unchecked against measurements", "r²SCAN+rVV10": -0.72, "rev-vdW-DF2": -0.68, "RPBE-D3": -0.68, "HSE06-D3": -0.8, "ωB97M-V": -0.84}, {"member": "a free monolayer of MoS₂", "note": "0.7 per nm²; no bond to the surface; its class is unchecked against measurements", "r²SCAN+rVV10": -0.76, "rev-vdW-DF2": -0.72, "RPBE-D3": -0.83, "HSE06-D3": -1.12, "ωB97M-V": -0.93}, {"member": "a free monolayer of WS₂", "note": "0.7 per nm²; no bond to the surface; its class is unchecked against measurements", "r²SCAN+rVV10": -0.76, "rev-vdW-DF2": -0.72, "RPBE-D3": -0.87, "HSE06-D3": -1.18, "ωB97M-V": -0.94}, {"member": "a free monolayer of WSe₂", "note": "0.7 per nm²; no bond to the surface; its class is unchecked against measurements", "r²SCAN+rVV10": -0.78, "rev-vdW-DF2": -0.7, "RPBE-D3": -0.9, "HSE06-D3": -1.23, "ωB97M-V": -0.95}], "agreement": {"margin": 0.05, "all methods": {"on_each_member's_sign": {"agree": 5, "disagree": 0}, "on_each_pair's_order": {"agree": 0, "disagree": 0, "too_close_to_tell": 10}}, "rev-vdW-DF2 against r²SCAN+rVV10": {"on_each_member's_sign": {"agree": 5, "disagree": 0}, "on_each_pair's_order": {"agree": 0, "disagree": 0, "too_close_to_tell": 10}, "mean_difference": 0.046, "mean_absolute_difference_as_percent_of_the_mean_size": 6.1, "mean_absolute_difference_in_changes_between_members_as_percent_of_their_mean_size": null}, "RPBE-D3 against r²SCAN+rVV10": {"on_each_member's_sign": {"agree": 5, "disagree": 0}, "on_each_pair's_order": {"agree": 1, "disagree": 0, "too_close_to_tell": 9}, "mean_difference": -0.048, "mean_absolute_difference_as_percent_of_the_mean_size": 9.5, "mean_absolute_difference_in_changes_between_members_as_percent_of_their_mean_size": null}, "HSE06-D3 against r²SCAN+rVV10": {"on_each_member's_sign": {"agree": 4, "disagree": 0}, "on_each_pair's_order": {"agree": 1, "disagree": 0, "too_close_to_tell": 5}, "mean_difference": -0.328, "mean_absolute_difference_as_percent_of_the_mean_size": 43.4, "mean_absolute_difference_in_changes_between_members_as_percent_of_their_mean_size": null}, "ωB97M-V against r²SCAN+rVV10": {"on_each_member's_sign": {"agree": 4, "disagree": 0}, "on_each_pair's_order": {"agree": 1, "disagree": 0, "too_close_to_tell": 5}, "mean_difference": -0.16, "mean_absolute_difference_as_percent_of_the_mean_size": 21.2, "mean_absolute_difference_in_changes_between_members_as_percent_of_their_mean_size": null}}}]}